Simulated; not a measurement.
{"formula": "Ba5Hf2N6", "space_group": "P-1", "property": "orbital make-up of the electronic states", "method": {"name": "r²SCAN, with Löwdin's projections of the states", "program": "our DFT code", "known_error": "In our tests on 61 crystals, our DFT code and VASP agreed within 0.05 eV on a centre and 1 point on a share nine times in ten, but another choice of orbitals often changes a share by 10 to 60% of itself, and typically moves a centre by 0.1 eV, or by 0.3 for an early metal's d and 0.7 for a metal's p."}, "notes": ["Our DFT code projects the states on free atoms' orbitals, made orthogonal by Löwdin's method, and our own script averages over energy, so counts and shares are approximate.", "A shell's centre is the mean energy of the middle 80% of its filled states, over all its element's atoms, and its marks are the means around their 10% and 90% points. Its count includes its share of the bonds, so a formally empty shell has one too.", "What a shell has below the lowest energy that is counted, as in the 2s bands of N, O and F, is left out, so its count can be short.", "Energies are from the valence-band top, and states are counted down to −12 eV, or −17 for Ba 5p. A shell may have gaps between its marks, so its centre is a mean and needn't be a level. Weight in a distant band can pull a mark far out, and the centre too.", "The shares of the highest filled and the lowest empty state are means over any states that are degenerate with them. Those within 0.3 eV can differ, since a flatter band nearby can outweigh that state.", "The rest of the states lies in shells that aren't named, such as most elements' outer s, or in no orbital, as between the atoms. At the lowest empty state it is so large that the named shells are a poor description. Most metals' empty p shells aren't projected on, so their neighbours' counts and shares take in part of that weight.", "The empty d shell of Ba is projected on for the shares, and not for the counts.", "The d shell of Ba is wide enough to take in part of the neighbours' states, so its weight in the filled states can be too high.", "These states are calculated without spin–orbit coupling, which would split Ba 5p and Hf 5d.", "The remaining notes are on the crystal's structure and ground state.", "The gap in r²SCAN is typically 20 to 30% too narrow, by our tests."], "structure": {"cell": {"a": 6.657, "b": 9.86, "c": 9.924, "alpha": 105.94, "beta": 102.22, "gamma": 108.61}, "sites": [["Ba", "2i", 0.0266, 0.2108, 0.038], ["Ba", "2i", 0.1291, 0.3502, 0.4406], ["Ba", "2i", 0.1838, 0.9345, 0.3965], ["Ba", "2i", 0.1885, 0.4897, 0.8642], ["Ba", "2i", 0.4359, 0.0926, 0.8726], ["Hf", "2i", 0.4268, 0.6485, 0.3087], ["Hf", "2i", 0.4627, 0.7399, 0.7037], ["N", "2i", 0.2306, 0.6653, 0.1352], ["N", "2i", 0.2388, 0.7556, 0.8115], ["N", "2i", 0.2549, 0.061, 0.1914], ["N", "2i", 0.2603, 0.1867, 0.6472], ["N", "2i", 0.2886, 0.6845, 0.4804], ["N", "2i", 0.4487, 0.4345, 0.2653]], "relaxed_in": "r²SCAN", "starting_structure": "a guess, made by putting other elements into another crystal's structure, and relaxing or resizing it with learned potentials"}, "values": {"filled_shells": {"Ba 5p": {"electrons_per_atom": 5.9, "centre_eV": -12.28, "lower_mark_eV": -13.6, "upper_mark_eV": -11.0}, "Hf 5d": {"electrons_per_atom": 2.5, "centre_eV": -1.78, "lower_mark_eV": -6.7, "upper_mark_eV": -0.8}, "N 2p": {"electrons_per_atom": 4.5, "centre_eV": -1.14, "lower_mark_eV": -2.2, "upper_mark_eV": -0.3}}, "shares_within_0.3_eV_of_the_valence_band_top_percent": {"N 2p": 81, "Ba 5d": 11, "Hf 5d": 2, "the rest": 6}, "shares_within_0.3_eV_of_the_conduction_band_bottom_percent": {"Ba 5d": 61, "N 2p": 8, "Hf 5d": 8, "the rest": 23}, "shares_of_the_highest_filled_state_percent": {"N 2p": 85, "Ba 5d": 8, "Hf 5d": 1, "the rest": 6}, "shares_of_the_lowest_empty_state_percent": {"Ba 5d": 27, "N 2p": 3, "Hf 5d": 2, "the rest": 68}}, "ground_state": {"method": "r²SCAN", "program": "our DFT code", "energy_above_hull_meV_per_atom": 0, "magnetic_order": "none"}, "notes_on_the_results": {"notes": ["The highest energy at which Ba 5p holds most of the states is −11.47 eV, and the next band begins 0.20 eV above that."]}, "run_times": {"this_property": ["Our DFT code, r²SCAN single point with density of states, 2 runs (26 atoms, 45 k-points, 420-point k-mesh for the density of states): 2.6 to 2.8 min each on 16 vCPUs (AMD EPYC).", "Of these, the runs added for the analysis of the shells (methods run: r²SCAN) used 45 vCPU-minutes.", "Of these, the runs added for the analysis of the band edges (methods run: r²SCAN) used 42 vCPU-minutes.", "A calculation may also rest on runs that weren't added for it."]}}